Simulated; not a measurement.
{"series": "Thermal ALD from Ni(CH2CHCH2)Cp and Al(CH3)3 and then H2", "what_changes": "the film or its face", "about": "These values are gathered from the members' own records, and the series may have further members that aren't given here. A pair of members is compared in the methods that have both. The methods disagree on it if two put it in opposite orders, each by more than any stated margin, and it's otherwise too close to tell if one is within that margin. Signs are counted likewise. A percentage is null where the mean size is within the margin. Agreement between methods doesn't show that they're right.", "quantities": [{"quantity": "the lowest temperature at which the precursor by itself goes on depositing its metal, or a carbide, nitride, oxide or phosphide of it, in K", "methods_and_checks": ["Our own mean-field simulations of thermal ALD on one face of the film, every 25 °C from 50 to 650 °C, with rate constants from plane-wave DFT: rev-vdW-DF2's structures and vibrations, and each functional's single points. Doses are 10 Pa of the precursor for 2 s and 100 Pa of each co-reactant for 10 s. optB88-vdW is close kin to rev-vdW-DF2, and RPBE has no dispersion, which can give a molecule a false barrier to landing. The model has only the film's own surface and buries free carbon only where a quantity says so, so it can miss the decomposition that ends a real window. It assumes that by-products never return, so that an uphill cycle can run, that a dose of Si or B limits itself, and that just one layer of a compound film can react in a cycle, and mixes freely. It also assumes that H and a co-reactant's own species don't crowd the precursor's, though in DFT's layers they do. Many windows rest on that, so a note gives rev-vdW-DF2's value with shared crowding where it differs. Each cycle has its own list of steps, whose choice can change a carbon-bearing precursor's growth hundreds of times, and decide whether there is any. A full layer can jam, since a step's products need their whole size in it, which can give a false lack of growth. Growth can be very sensitive to those sizes: making one residue 7% smaller cut one cycle's a hundredfold, and giving fragments that differ only in H their own sizes, in place of one, moved some onsets by over 200 K, in several functionals alike. Growth counts as the film's where it's near its composition, the precursor doesn't go on depositing with its residues, and no one foreign solid stays favoured, with over one atom a nm² of its foreign elements on the face, through all the doses (in unlimited growth, the precursor's) of the last cycle, or of most of the last ones where they swing. One usually is after some dose, so a real film may be impure. Growth doesn't count as self-limited where a longer dose of the precursor, or of a co-reactant with Al or Zn, was found to raise the deposit steeply, to several layers. All four functionals put every checked deposition from a halide, a carbonyl or RuO4 too far uphill, by about half of its enthalpy's mean size, so a lack of growth, or etching, may be false even where they agree. This model missed our pass mark against published processes (70% of each outcome right, and temperatures within 50 K, better than guessing their median and 75% in order). So did an earlier version, whose cases guided its changes. It ran at its own doses, on flat faces, and is fitted to no case, but wasn't built blind to any. Growth counted, self-limited or not, at any temperature that the paper tried, unless one foreign solid stayed favoured. The figures are rev-vdW-DF2's. Its new cases are too few for a pass. Of 6 processes that grew the metal, it grew it in 3, but all of those are just old cases with one more dose. In 6 that grew an oxide or a nitride, it grew no metal, but nothing else either. For 7 precursors, its temperatures of decomposition were a mean 219 K from the published ones (42% of the absolute temperature; +162 K with its sign), or 120 K (23%; +40 K) if their carbon can become graphite, against 85 K for guessing their median. Many of the published ones are only upper bounds, and one is disputed. On the old cases, which are no test of the changes, it grew the metal in 19 of the 24 that did (RPBE in 4, and rev-vdW-DF2 in 2 if every adsorbate crowds every other), and wrongly in 3 of the 11 that didn't. It was off by 78 K (16%; +58 K) in 18 lowest reported temperatures of growth, against 47 K for guessing, and by 267 K (50%; +255 K) in 8 of decomposition, or 126 K (24%; +37 K) with graphite, against 86 K. Temperatures outside 50 to 650 °C count as those ends, and without graphite 9 of the 15 precursors didn't decompose below 650 °C. Most of the processes that grew the metal burn the ligands of Ru, Rh or Ir, and none confirms the model's growth from a chloride, or of a silicide or an aluminide. The model also missed our pass mark on published processes for Co, Cu, Ni, Pt, W and four nitrides, with no silicide or aluminide among them. They were listed beforehand, but the model was then changed after runs on closely related cycles, and a few weren't calculated. In rev-vdW-DF2 it grew the metal in 13 of 15 that did (7 if every adsorbate crowds every other, and 4 in RPBE), though two of those were only a Cu precursor's own decomposition. The count stayed at 13 until more of nitrogen's steps were added, which made it 14, but that came after these results had been seen, so the gain is no test. It grew the metal in just 2 of 12 more that had been set aside as poorer tests. It grew a conducting nitride in 2 of 10 that did, and only from 450 °C. Of 28 that gave an oxide, another nitride or nothing, it wrongly grew the conductor in 11 (4 with that crowding), and nothing in 14. With O₂ or O₃ as the only co-reactant, all 12 processes of Co, Cu, Ni and W really gave oxides, but it gave the metal in 7. It was off by a mean 122 K (23% of the absolute temperature; +89 K with its sign) in 11 lowest reported temperatures of growth, most of all on the nitrides, against 79 K for guessing their median. In 11 temperatures of decomposition, many only bounds and none on Cu or Ni, it was off by 264 K (51%; +264 K), or 135 K (26%; +84 K) with graphite, against 66 K. Those figures count as 650 °C the 2 that didn't grow below that, and the 7 that didn't decompose (1 with graphite)."], "members": [{"member": "NiAl(100)", "note": "Any metal from the precursor by itself grows at this compound face's rates, though it would soon cover the face, so such growth may be false. As the precursor lands, a ligand already lets go of much of its hold on the metal, so its binding includes that, and its first barriers aren't those of the whole molecule. Whether a search finds such a form is partly chance, and can make similar precursors' binding differ by over 2 eV. The precursor's carbon has no sink in the model's main runs, so any that stays shuts the face, and limits the growth by assumption. A lack of deposition by the precursor alone, or a window's upper end, is therefore no sign that it's stable. In the other limit, if its carbon can also become graphite with no barrier, which may be too easy, the precursor alone first goes on depositing at 450 °C in rev-vdW-DF2. Only bare C atoms and chains become graphite, so any other fragments can jam the face, and delay that by over 100 K. Near or below the simulated amounts of C*, DFT's layers rebuild the face or react, so their saturation is unsure, and a real face may go on reacting.", "rev-vdW-DF2": 773.0, "optB88-vdW": 798.0}, {"member": "NiAl(110)", "note": "No temperature can be given in rev-vdW-DF2, r²SCAN+rVV10, optB88-vdW and RPBE. The precursor's carbon has no sink in the model's main runs, so any that stays shuts the face, and limits the growth by assumption. A lack of deposition by the precursor alone, or a window's upper end, is therefore no sign that it's stable. In the other limit, if its carbon can also become graphite with no barrier, which may be too easy, the precursor alone first goes on depositing at 400 °C in rev-vdW-DF2. Only bare C atoms and chains become graphite, so any other fragments can jam the face, and delay that by over 100 K."}, {"member": "Ni₂Al₃(10-11)", "note": "No temperature can be given in RPBE. Any metal from the precursor by itself grows at this compound face's rates, though it would soon cover the face, so such growth may be false. The precursor's carbon has no sink in the model's main runs, so any that stays shuts the face, and limits the growth by assumption. A lack of deposition by the precursor alone, or a window's upper end, is therefore no sign that it's stable. Only bare C atoms and chains become graphite, so any other fragments can jam the face, and delay that by over 100 K."}]}, {"quantity": "the lowest temperature at which one dose of the precursor by itself leaves a C atom a nm² in broken ligands, in K", "methods_and_checks": ["Our own mean-field simulations of thermal ALD on one face of the film, every 25 °C from 50 to 650 °C, with rate constants from plane-wave DFT: rev-vdW-DF2's structures and vibrations, and each functional's single points. Doses are 10 Pa of the precursor for 2 s and 100 Pa of each co-reactant for 10 s. optB88-vdW is close kin to rev-vdW-DF2, and RPBE has no dispersion, which can give a molecule a false barrier to landing. The model has only the film's own surface and buries free carbon only where a quantity says so, so it can miss the decomposition that ends a real window. It assumes that by-products never return, so that an uphill cycle can run, that a dose of Si or B limits itself, and that just one layer of a compound film can react in a cycle, and mixes freely. It also assumes that H and a co-reactant's own species don't crowd the precursor's, though in DFT's layers they do. Many windows rest on that, so a note gives rev-vdW-DF2's value with shared crowding where it differs. Each cycle has its own list of steps, whose choice can change a carbon-bearing precursor's growth hundreds of times, and decide whether there is any. A full layer can jam, since a step's products need their whole size in it, which can give a false lack of growth. Growth can be very sensitive to those sizes: making one residue 7% smaller cut one cycle's a hundredfold, and giving fragments that differ only in H their own sizes, in place of one, moved some onsets by over 200 K, in several functionals alike. Growth counts as the film's where it's near its composition, the precursor doesn't go on depositing with its residues, and no one foreign solid stays favoured, with over one atom a nm² of its foreign elements on the face, through all the doses (in unlimited growth, the precursor's) of the last cycle, or of most of the last ones where they swing. One usually is after some dose, so a real film may be impure. Growth doesn't count as self-limited where a longer dose of the precursor, or of a co-reactant with Al or Zn, was found to raise the deposit steeply, to several layers. All four functionals put every checked deposition from a halide, a carbonyl or RuO4 too far uphill, by about half of its enthalpy's mean size, so a lack of growth, or etching, may be false even where they agree. This model missed our pass mark against published processes (70% of each outcome right, and temperatures within 50 K, better than guessing their median and 75% in order). So did an earlier version, whose cases guided its changes. It ran at its own doses, on flat faces, and is fitted to no case, but wasn't built blind to any. Growth counted, self-limited or not, at any temperature that the paper tried, unless one foreign solid stayed favoured. The figures are rev-vdW-DF2's. Its new cases are too few for a pass. Of 6 processes that grew the metal, it grew it in 3, but all of those are just old cases with one more dose. In 6 that grew an oxide or a nitride, it grew no metal, but nothing else either. For 7 precursors, its temperatures of decomposition were a mean 219 K from the published ones (42% of the absolute temperature; +162 K with its sign), or 120 K (23%; +40 K) if their carbon can become graphite, against 85 K for guessing their median. Many of the published ones are only upper bounds, and one is disputed. On the old cases, which are no test of the changes, it grew the metal in 19 of the 24 that did (RPBE in 4, and rev-vdW-DF2 in 2 if every adsorbate crowds every other), and wrongly in 3 of the 11 that didn't. It was off by 78 K (16%; +58 K) in 18 lowest reported temperatures of growth, against 47 K for guessing, and by 267 K (50%; +255 K) in 8 of decomposition, or 126 K (24%; +37 K) with graphite, against 86 K. Temperatures outside 50 to 650 °C count as those ends, and without graphite 9 of the 15 precursors didn't decompose below 650 °C. Most of the processes that grew the metal burn the ligands of Ru, Rh or Ir, and none confirms the model's growth from a chloride, or of a silicide or an aluminide. The model also missed our pass mark on published processes for Co, Cu, Ni, Pt, W and four nitrides, with no silicide or aluminide among them. They were listed beforehand, but the model was then changed after runs on closely related cycles, and a few weren't calculated. In rev-vdW-DF2 it grew the metal in 13 of 15 that did (7 if every adsorbate crowds every other, and 4 in RPBE), though two of those were only a Cu precursor's own decomposition. The count stayed at 13 until more of nitrogen's steps were added, which made it 14, but that came after these results had been seen, so the gain is no test. It grew the metal in just 2 of 12 more that had been set aside as poorer tests. It grew a conducting nitride in 2 of 10 that did, and only from 450 °C. Of 28 that gave an oxide, another nitride or nothing, it wrongly grew the conductor in 11 (4 with that crowding), and nothing in 14. With O₂ or O₃ as the only co-reactant, all 12 processes of Co, Cu, Ni and W really gave oxides, but it gave the metal in 7. It was off by a mean 122 K (23% of the absolute temperature; +89 K with its sign) in 11 lowest reported temperatures of growth, most of all on the nitrides, against 79 K for guessing their median. In 11 temperatures of decomposition, many only bounds and none on Cu or Ni, it was off by 264 K (51%; +264 K), or 135 K (26%; +84 K) with graphite, against 66 K. Those figures count as 650 °C the 2 that didn't grow below that, and the 7 that didn't decompose (1 with graphite)."], "members": [{"member": "NiAl(100)", "note": "Perhaps lower in rev-vdW-DF2, r²SCAN+rVV10, optB88-vdW and RPBE. With shared crowding, 423 K. Any metal from the precursor by itself grows at this compound face's rates, though it would soon cover the face, so such growth may be false. As the precursor lands, a ligand already lets go of much of its hold on the metal, so its binding includes that, and its first barriers aren't those of the whole molecule. Whether a search finds such a form is partly chance, and can make similar precursors' binding differ by over 2 eV. The precursor's carbon has no sink in the model's main runs, so any that stays shuts the face, and limits the growth by assumption. A lack of deposition by the precursor alone, or a window's upper end, is therefore no sign that it's stable. In the other limit, if its carbon can also become graphite with no barrier, which may be too easy, the precursor alone first goes on depositing at 450 °C in rev-vdW-DF2. Only bare C atoms and chains become graphite, so any other fragments can jam the face, and delay that by over 100 K. Near or below the simulated amounts of C*, DFT's layers rebuild the face or react, so their saturation is unsure, and a real face may go on reacting."}, {"member": "NiAl(110)", "note": "None up to 923 K in RPBE. Perhaps lower in r²SCAN+rVV10. The precursor's carbon has no sink in the model's main runs, so any that stays shuts the face, and limits the growth by assumption. A lack of deposition by the precursor alone, or a window's upper end, is therefore no sign that it's stable. In the other limit, if its carbon can also become graphite with no barrier, which may be too easy, the precursor alone first goes on depositing at 400 °C in rev-vdW-DF2. Only bare C atoms and chains become graphite, so any other fragments can jam the face, and delay that by over 100 K.", "rev-vdW-DF2": 423.0, "optB88-vdW": 473.0}, {"member": "Ni₂Al₃(10-11)", "note": "Perhaps lower in rev-vdW-DF2, r²SCAN+rVV10, optB88-vdW and RPBE. Any metal from the precursor by itself grows at this compound face's rates, though it would soon cover the face, so such growth may be false. The precursor's carbon has no sink in the model's main runs, so any that stays shuts the face, and limits the growth by assumption. A lack of deposition by the precursor alone, or a window's upper end, is therefore no sign that it's stable. Only bare C atoms and chains become graphite, so any other fragments can jam the face, and delay that by over 100 K."}]}, {"quantity": "the lowest temperature at which the precursor by itself goes on depositing if its carbon can also become graphite with no barrier, in K", "methods_and_checks": ["Our own mean-field simulations of thermal ALD on one face of the film, every 25 °C from 50 to 650 °C, with rate constants from plane-wave DFT: rev-vdW-DF2's structures and vibrations, and each functional's single points. Doses are 10 Pa of the precursor for 2 s and 100 Pa of each co-reactant for 10 s. optB88-vdW is close kin to rev-vdW-DF2, and RPBE has no dispersion, which can give a molecule a false barrier to landing. The model has only the film's own surface and buries free carbon only where a quantity says so, so it can miss the decomposition that ends a real window. It assumes that by-products never return, so that an uphill cycle can run, that a dose of Si or B limits itself, and that just one layer of a compound film can react in a cycle, and mixes freely. It also assumes that H and a co-reactant's own species don't crowd the precursor's, though in DFT's layers they do. Many windows rest on that, so a note gives rev-vdW-DF2's value with shared crowding where it differs. Each cycle has its own list of steps, whose choice can change a carbon-bearing precursor's growth hundreds of times, and decide whether there is any. A full layer can jam, since a step's products need their whole size in it, which can give a false lack of growth. Growth can be very sensitive to those sizes: making one residue 7% smaller cut one cycle's a hundredfold, and giving fragments that differ only in H their own sizes, in place of one, moved some onsets by over 200 K, in several functionals alike. Growth counts as the film's where it's near its composition, the precursor doesn't go on depositing with its residues, and no one foreign solid stays favoured, with over one atom a nm² of its foreign elements on the face, through all the doses (in unlimited growth, the precursor's) of the last cycle, or of most of the last ones where they swing. One usually is after some dose, so a real film may be impure. Growth doesn't count as self-limited where a longer dose of the precursor, or of a co-reactant with Al or Zn, was found to raise the deposit steeply, to several layers. All four functionals put every checked deposition from a halide, a carbonyl or RuO4 too far uphill, by about half of its enthalpy's mean size, so a lack of growth, or etching, may be false even where they agree. This model missed our pass mark against published processes (70% of each outcome right, and temperatures within 50 K, better than guessing their median and 75% in order). So did an earlier version, whose cases guided its changes. It ran at its own doses, on flat faces, and is fitted to no case, but wasn't built blind to any. Growth counted, self-limited or not, at any temperature that the paper tried, unless one foreign solid stayed favoured. The figures are rev-vdW-DF2's. Its new cases are too few for a pass. Of 6 processes that grew the metal, it grew it in 3, but all of those are just old cases with one more dose. In 6 that grew an oxide or a nitride, it grew no metal, but nothing else either. For 7 precursors, its temperatures of decomposition were a mean 219 K from the published ones (42% of the absolute temperature; +162 K with its sign), or 120 K (23%; +40 K) if their carbon can become graphite, against 85 K for guessing their median. Many of the published ones are only upper bounds, and one is disputed. On the old cases, which are no test of the changes, it grew the metal in 19 of the 24 that did (RPBE in 4, and rev-vdW-DF2 in 2 if every adsorbate crowds every other), and wrongly in 3 of the 11 that didn't. It was off by 78 K (16%; +58 K) in 18 lowest reported temperatures of growth, against 47 K for guessing, and by 267 K (50%; +255 K) in 8 of decomposition, or 126 K (24%; +37 K) with graphite, against 86 K. Temperatures outside 50 to 650 °C count as those ends, and without graphite 9 of the 15 precursors didn't decompose below 650 °C. Most of the processes that grew the metal burn the ligands of Ru, Rh or Ir, and none confirms the model's growth from a chloride, or of a silicide or an aluminide. The model also missed our pass mark on published processes for Co, Cu, Ni, Pt, W and four nitrides, with no silicide or aluminide among them. They were listed beforehand, but the model was then changed after runs on closely related cycles, and a few weren't calculated. In rev-vdW-DF2 it grew the metal in 13 of 15 that did (7 if every adsorbate crowds every other, and 4 in RPBE), though two of those were only a Cu precursor's own decomposition. The count stayed at 13 until more of nitrogen's steps were added, which made it 14, but that came after these results had been seen, so the gain is no test. It grew the metal in just 2 of 12 more that had been set aside as poorer tests. It grew a conducting nitride in 2 of 10 that did, and only from 450 °C. Of 28 that gave an oxide, another nitride or nothing, it wrongly grew the conductor in 11 (4 with that crowding), and nothing in 14. With O₂ or O₃ as the only co-reactant, all 12 processes of Co, Cu, Ni and W really gave oxides, but it gave the metal in 7. It was off by a mean 122 K (23% of the absolute temperature; +89 K with its sign) in 11 lowest reported temperatures of growth, most of all on the nitrides, against 79 K for guessing their median. In 11 temperatures of decomposition, many only bounds and none on Cu or Ni, it was off by 264 K (51%; +264 K), or 135 K (26%; +84 K) with graphite, against 66 K. Those figures count as 650 °C the 2 that didn't grow below that, and the 7 that didn't decompose (1 with graphite)."], "members": [{"member": "NiAl(100)", "note": "With shared crowding, 773 K. Any metal from the precursor by itself grows at this compound face's rates, though it would soon cover the face, so such growth may be false. As the precursor lands, a ligand already lets go of much of its hold on the metal, so its binding includes that, and its first barriers aren't those of the whole molecule. Whether a search finds such a form is partly chance, and can make similar precursors' binding differ by over 2 eV. The precursor's carbon has no sink in the model's main runs, so any that stays shuts the face, and limits the growth by assumption. A lack of deposition by the precursor alone, or a window's upper end, is therefore no sign that it's stable. In the other limit, if its carbon can also become graphite with no barrier, which may be too easy, the precursor alone first goes on depositing at 450 °C in rev-vdW-DF2. Only bare C atoms and chains become graphite, so any other fragments can jam the face, and delay that by over 100 K. Near or below the simulated amounts of C*, DFT's layers rebuild the face or react, so their saturation is unsure, and a real face may go on reacting.", "rev-vdW-DF2": 723.0, "r²SCAN+rVV10": 723.0, "optB88-vdW": 698.0, "RPBE": 698.0}, {"member": "NiAl(110)", "note": "No temperature can be given in RPBE. The precursor's carbon has no sink in the model's main runs, so any that stays shuts the face, and limits the growth by assumption. A lack of deposition by the precursor alone, or a window's upper end, is therefore no sign that it's stable. In the other limit, if its carbon can also become graphite with no barrier, which may be too easy, the precursor alone first goes on depositing at 400 °C in rev-vdW-DF2. Only bare C atoms and chains become graphite, so any other fragments can jam the face, and delay that by over 100 K.", "rev-vdW-DF2": 673.0, "r²SCAN+rVV10": 648.0, "optB88-vdW": 698.0}, {"member": "Ni₂Al₃(10-11)", "note": "With shared crowding, 798 K. Any metal from the precursor by itself grows at this compound face's rates, though it would soon cover the face, so such growth may be false. The precursor's carbon has no sink in the model's main runs, so any that stays shuts the face, and limits the growth by assumption. A lack of deposition by the precursor alone, or a window's upper end, is therefore no sign that it's stable. Only bare C atoms and chains become graphite, so any other fragments can jam the face, and delay that by over 100 K."}]}, {"quantity": "the width of the film's window of self-limited growth up to 400 °C, in K (25 for each temperature in it)", "methods_and_checks": ["Our own mean-field simulations of thermal ALD on one face of the film, every 25 °C from 50 to 650 °C, with rate constants from plane-wave DFT: rev-vdW-DF2's structures and vibrations, and each functional's single points. Doses are 10 Pa of the precursor for 2 s and 100 Pa of each co-reactant for 10 s. optB88-vdW is close kin to rev-vdW-DF2, and RPBE has no dispersion, which can give a molecule a false barrier to landing. The model has only the film's own surface and buries free carbon only where a quantity says so, so it can miss the decomposition that ends a real window. It assumes that by-products never return, so that an uphill cycle can run, that a dose of Si or B limits itself, and that just one layer of a compound film can react in a cycle, and mixes freely. It also assumes that H and a co-reactant's own species don't crowd the precursor's, though in DFT's layers they do. Many windows rest on that, so a note gives rev-vdW-DF2's value with shared crowding where it differs. Each cycle has its own list of steps, whose choice can change a carbon-bearing precursor's growth hundreds of times, and decide whether there is any. A full layer can jam, since a step's products need their whole size in it, which can give a false lack of growth. Growth can be very sensitive to those sizes: making one residue 7% smaller cut one cycle's a hundredfold, and giving fragments that differ only in H their own sizes, in place of one, moved some onsets by over 200 K, in several functionals alike. Growth counts as the film's where it's near its composition, the precursor doesn't go on depositing with its residues, and no one foreign solid stays favoured, with over one atom a nm² of its foreign elements on the face, through all the doses (in unlimited growth, the precursor's) of the last cycle, or of most of the last ones where they swing. One usually is after some dose, so a real film may be impure. Growth doesn't count as self-limited where a longer dose of the precursor, or of a co-reactant with Al or Zn, was found to raise the deposit steeply, to several layers. All four functionals put every checked deposition from a halide, a carbonyl or RuO4 too far uphill, by about half of its enthalpy's mean size, so a lack of growth, or etching, may be false even where they agree. This model missed our pass mark against published processes (70% of each outcome right, and temperatures within 50 K, better than guessing their median and 75% in order). So did an earlier version, whose cases guided its changes. It ran at its own doses, on flat faces, and is fitted to no case, but wasn't built blind to any. Growth counted, self-limited or not, at any temperature that the paper tried, unless one foreign solid stayed favoured. The figures are rev-vdW-DF2's. Its new cases are too few for a pass. Of 6 processes that grew the metal, it grew it in 3, but all of those are just old cases with one more dose. In 6 that grew an oxide or a nitride, it grew no metal, but nothing else either. For 7 precursors, its temperatures of decomposition were a mean 219 K from the published ones (42% of the absolute temperature; +162 K with its sign), or 120 K (23%; +40 K) if their carbon can become graphite, against 85 K for guessing their median. Many of the published ones are only upper bounds, and one is disputed. On the old cases, which are no test of the changes, it grew the metal in 19 of the 24 that did (RPBE in 4, and rev-vdW-DF2 in 2 if every adsorbate crowds every other), and wrongly in 3 of the 11 that didn't. It was off by 78 K (16%; +58 K) in 18 lowest reported temperatures of growth, against 47 K for guessing, and by 267 K (50%; +255 K) in 8 of decomposition, or 126 K (24%; +37 K) with graphite, against 86 K. Temperatures outside 50 to 650 °C count as those ends, and without graphite 9 of the 15 precursors didn't decompose below 650 °C. Most of the processes that grew the metal burn the ligands of Ru, Rh or Ir, and none confirms the model's growth from a chloride, or of a silicide or an aluminide. The model also missed our pass mark on published processes for Co, Cu, Ni, Pt, W and four nitrides, with no silicide or aluminide among them. They were listed beforehand, but the model was then changed after runs on closely related cycles, and a few weren't calculated. In rev-vdW-DF2 it grew the metal in 13 of 15 that did (7 if every adsorbate crowds every other, and 4 in RPBE), though two of those were only a Cu precursor's own decomposition. The count stayed at 13 until more of nitrogen's steps were added, which made it 14, but that came after these results had been seen, so the gain is no test. It grew the metal in just 2 of 12 more that had been set aside as poorer tests. It grew a conducting nitride in 2 of 10 that did, and only from 450 °C. Of 28 that gave an oxide, another nitride or nothing, it wrongly grew the conductor in 11 (4 with that crowding), and nothing in 14. With O₂ or O₃ as the only co-reactant, all 12 processes of Co, Cu, Ni and W really gave oxides, but it gave the metal in 7. It was off by a mean 122 K (23% of the absolute temperature; +89 K with its sign) in 11 lowest reported temperatures of growth, most of all on the nitrides, against 79 K for guessing their median. In 11 temperatures of decomposition, many only bounds and none on Cu or Ni, it was off by 264 K (51%; +264 K), or 135 K (26%; +84 K) with graphite, against 66 K. Those figures count as 650 °C the 2 that didn't grow below that, and the 7 that didn't decompose (1 with graphite)."], "members": [{"member": "NiAl(100)", "note": "Any metal from the precursor by itself grows at this compound face's rates, though it would soon cover the face, so such growth may be false. As the precursor lands, a ligand already lets go of much of its hold on the metal, so its binding includes that, and its first barriers aren't those of the whole molecule. Whether a search finds such a form is partly chance, and can make similar precursors' binding differ by over 2 eV. The precursor's carbon has no sink in the model's main runs, so any that stays shuts the face, and limits the growth by assumption. A lack of deposition by the precursor alone, or a window's upper end, is therefore no sign that it's stable. In the other limit, if its carbon can also become graphite with no barrier, which may be too easy, the precursor alone first goes on depositing at 450 °C in rev-vdW-DF2. Only bare C atoms and chains become graphite, so any other fragments can jam the face, and delay that by over 100 K. At 300 °C in optB88-vdW, where no growth is given, Ni starts to deposit within 200 more cycles, though perhaps not as the pure film. A functional was run so long at one temperature at most, so growth may start late at others too. In rev-vdW-DF2 at 350 to 375 °C a dose converts or removes nearly all of the main solid in the one layer within reach, so with a deeper reach it might go on. Near or below the simulated amounts of C*, DFT's layers rebuild the face or react, so their saturation is unsure, and a real face may go on reacting.", "rev-vdW-DF2": 0.0, "r²SCAN+rVV10": 0.0, "optB88-vdW": 0.0, "RPBE": 0.0}, {"member": "NiAl(110)", "note": "The precursor's carbon has no sink in the model's main runs, so any that stays shuts the face, and limits the growth by assumption. A lack of deposition by the precursor alone, or a window's upper end, is therefore no sign that it's stable. In the other limit, if its carbon can also become graphite with no barrier, which may be too easy, the precursor alone first goes on depositing at 400 °C in rev-vdW-DF2. Only bare C atoms and chains become graphite, so any other fragments can jam the face, and delay that by over 100 K.", "rev-vdW-DF2": 0.0, "r²SCAN+rVV10": 0.0, "optB88-vdW": 0.0, "RPBE": 0.0}, {"member": "Ni₂Al₃(10-11)", "note": "Any metal from the precursor by itself grows at this compound face's rates, though it would soon cover the face, so such growth may be false. The precursor's carbon has no sink in the model's main runs, so any that stays shuts the face, and limits the growth by assumption. A lack of deposition by the precursor alone, or a window's upper end, is therefore no sign that it's stable. Only bare C atoms and chains become graphite, so any other fragments can jam the face, and delay that by over 100 K.", "rev-vdW-DF2": 0.0, "r²SCAN+rVV10": 0.0, "optB88-vdW": 0.0, "RPBE": 0.0}], "agreement": {"margin": 25.0, "all methods but RPBE": {"on_each_member's_sign": {"agree": 0, "disagree": 0, "too_close_to_tell": 3}, "on_each_pair's_order": {"agree": 0, "disagree": 0, "too_close_to_tell": 3}}, "all methods": {"on_each_member's_sign": {"agree": 0, "disagree": 0, "too_close_to_tell": 3}, "on_each_pair's_order": {"agree": 0, "disagree": 0, "too_close_to_tell": 3}}, "r²SCAN+rVV10 against rev-vdW-DF2": {"on_each_member's_sign": {"agree": 0, "disagree": 0, "too_close_to_tell": 3}, "on_each_pair's_order": {"agree": 0, "disagree": 0, "too_close_to_tell": 3}, "mean_difference": 0.0, "mean_absolute_difference_as_percent_of_the_mean_size": null, "mean_absolute_difference_in_changes_between_members_as_percent_of_their_mean_size": null}, "optB88-vdW against rev-vdW-DF2": {"on_each_member's_sign": {"agree": 0, "disagree": 0, "too_close_to_tell": 3}, "on_each_pair's_order": {"agree": 0, "disagree": 0, "too_close_to_tell": 3}, "mean_difference": 0.0, "mean_absolute_difference_as_percent_of_the_mean_size": null, "mean_absolute_difference_in_changes_between_members_as_percent_of_their_mean_size": null}, "RPBE against rev-vdW-DF2": {"on_each_member's_sign": {"agree": 0, "disagree": 0, "too_close_to_tell": 3}, "on_each_pair's_order": {"agree": 0, "disagree": 0, "too_close_to_tell": 3}, "mean_difference": 0.0, "mean_absolute_difference_as_percent_of_the_mean_size": null, "mean_absolute_difference_in_changes_between_members_as_percent_of_their_mean_size": null}}}]}